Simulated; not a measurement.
{"series": "Paramagnetic Hg on a cation's site, where that cation's formal charge and the defect's charge add to +4, with S = 1", "what_changes": "the host or the site, and with them perhaps the atom that holds the spin", "about": "These values are gathered from the members' own records, and the series may have further members that aren't given here. A pair of members is compared in the methods that have both. The methods disagree on it if two put it in opposite orders, each by more than any stated margin, and it's otherwise too close to tell if one is within that margin. Signs are counted likewise. A percentage is null where the mean size is within the margin. Agreement between methods doesn't show that they're right.", "quantities": [{"quantity": "the isotropic hyperfine coupling of ¹⁹⁹Hg, in MHz", "methods_and_checks": ["These are calculated by DFT in VASP, in HSE06, a dielectric-dependent PBE0, r²SCAN and PBEsol, all at HSE06's static structure, with no spin–orbit coupling. Even in the hybrids, a small isotropic part can be off by tens of per cent or more for that reason, as each record's tests on radicals show. Each cell has one k-point. For the same spin density a coupling goes as 1/S. Against measured couplings, HSE06's median error in size was 7% for nuclei other than transition-metal guests' own, which passed our check, and 39% for those, which missed it: d³ and d⁵ ions were too small, and the d⁷ and d⁸ ions of Co, Ni and Cu too large."], "members": [{"member": "Hg_Al(+1) in wurtzite AlN", "note": "The a of Hg is rough here, as it leaves out the core's polarisation. VASP's term for that is 13% of it in r²SCAN and 33% of it in PBEsol.", "HSE06": -1516.0, "DD-PBE0": -1489.0}, {"member": "Hg_Al(+1) in α-Al₂O₃", "note": "The a of Hg is rough here, as it leaves out the core's polarisation. VASP's term for that is 31% of it in HSE06, 28% of it in DD-PBE0, 41% of it in r²SCAN and 71% of it in PBEsol.", "HSE06": -1538.0}, {"member": "Hg_Ga(+1) in wurtzite GaN", "note": "In PBEsol this coupling differs between the one k-point and a mesh by 14% of the larger. The a of Hg is rough here, as it leaves out the core's polarisation. VASP's term for that is 13% of it in r²SCAN and 28% of it in PBEsol.", "HSE06": -1572.0, "DD-PBE0": -1286.0}, {"member": "Hg_Ga(+1) in β-Ga₂O₃", "note": "on site 2 of Ga's 2 kinds (6 O at a mean 2.00 Å in the crystal). The a of Hg is rough here, as it leaves out the core's polarisation. VASP's term for that is 28% of it in HSE06, 28% of it in DD-PBE0, 37% of it in r²SCAN and 65% of it in PBEsol.", "HSE06": -1707.0}, {"member": "Hg_Ge(0) in rutile GeO₂", "note": "The a of Hg is rough here, as it leaves out the core's polarisation. VASP's term for that is 43% of it in HSE06, 44% of it in DD-PBE0, 57% of it in r²SCAN and 107% of it in PBEsol.", "HSE06": -1324.0}, {"member": "Hg_Mg(+2) in rock-salt MgO", "note": "The a of Hg is rough here, as it leaves out the core's polarisation. VASP's term for that is 28% of it in HSE06, 25% of it in DD-PBE0, 38% of it in r²SCAN and 67% of it in PBEsol.", "HSE06": -1660.0}, {"member": "Hg_Si(0) in β-Si₃N₄", "note": "The a of Hg is rough here, as it leaves out the core's polarisation. VASP's term for that is 22% of it in HSE06, 22% of it in DD-PBE0, 32% of it in r²SCAN and 57% of it in PBEsol.", "HSE06": -521.0}, {"member": "Hg_Sn(0) in rutile SnO₂", "note": "The a of Hg is rough here, as it leaves out the core's polarisation. VASP's term for that is 33% of it in HSE06, 33% of it in DD-PBE0, 43% of it in r²SCAN and 75% of it in PBEsol.", "HSE06": -1530.0}]}, {"quantity": "the net spin in the space that is nearer to the guest than to any other atom, in electrons", "methods_and_checks": ["These are calculated by DFT in VASP, in HSE06, a dielectric-dependent PBE0, r²SCAN and PBEsol, all at HSE06's static structure, with no spin–orbit coupling. Even in the hybrids, a small isotropic part can be off by tens of per cent or more for that reason, as each record's tests on radicals show. Each cell has one k-point. For the same spin density a coupling goes as 1/S. Against measured couplings, HSE06's median error in size was 7% for nuclei other than transition-metal guests' own, which passed our check, and 39% for those, which missed it: d³ and d⁵ ions were too small, and the d⁷ and d⁸ ions of Co, Ni and Cu too large."], "members": [{"member": "Hg_Al(+1) in wurtzite AlN", "HSE06": 0.174, "DD-PBE0": 0.175, "r²SCAN": 0.183, "PBEsol": 0.199}, {"member": "Hg_Al(+1) in α-Al₂O₃", "HSE06": 0.423, "DD-PBE0": 0.428, "r²SCAN": 0.421, "PBEsol": 0.419}, {"member": "Hg_Ga(+1) in wurtzite GaN", "HSE06": 0.146, "DD-PBE0": 0.15, "r²SCAN": 0.139, "PBEsol": 0.136}, {"member": "Hg_Ga(+1) in β-Ga₂O₃", "note": "on site 2 of Ga's 2 kinds (6 O at a mean 2.00 Å in the crystal)", "HSE06": 0.41, "DD-PBE0": 0.413, "r²SCAN": 0.413, "PBEsol": 0.412}, {"member": "Hg_Ge(0) in rutile GeO₂", "HSE06": 0.528, "DD-PBE0": 0.531, "r²SCAN": 0.517, "PBEsol": 0.501}, {"member": "Hg_Mg(+2) in rock-salt MgO", "HSE06": 0.392, "DD-PBE0": 0.392, "r²SCAN": 0.394, "PBEsol": 0.392}, {"member": "Hg_Si(0) in β-Si₃N₄", "HSE06": 0.119, "DD-PBE0": 0.119, "r²SCAN": 0.129, "PBEsol": 0.133}, {"member": "Hg_Sn(0) in rutile SnO₂", "HSE06": 0.44, "DD-PBE0": 0.443, "r²SCAN": 0.44, "PBEsol": 0.433}], "agreement": {"margin": 0.02, "all methods": {"on_each_member's_sign": {"agree": 8, "disagree": 0}, "on_each_pair's_order": {"agree": 24, "disagree": 0, "too_close_to_tell": 4}}, "DD-PBE0 against HSE06": {"on_each_member's_sign": {"agree": 8, "disagree": 0}, "on_each_pair's_order": {"agree": 25, "disagree": 0, "too_close_to_tell": 3}, "mean_difference": 0.00238, "mean_absolute_difference_as_percent_of_the_mean_size": 0.7, "mean_absolute_difference_in_changes_between_members_as_percent_of_their_mean_size": 1.2}, "r²SCAN against HSE06": {"on_each_member's_sign": {"agree": 8, "disagree": 0}, "on_each_pair's_order": {"agree": 24, "disagree": 0, "too_close_to_tell": 4}, "mean_difference": 0.0005, "mean_absolute_difference_as_percent_of_the_mean_size": 1.7, "mean_absolute_difference_in_changes_between_members_as_percent_of_their_mean_size": 4.8}, "PBEsol against HSE06": {"on_each_member's_sign": {"agree": 8, "disagree": 0}, "on_each_pair's_order": {"agree": 24, "disagree": 0, "too_close_to_tell": 4}, "mean_difference": -0.000875, "mean_absolute_difference_as_percent_of_the_mean_size": 3.4, "mean_absolute_difference_in_changes_between_members_as_percent_of_their_mean_size": 10.1}}}]}